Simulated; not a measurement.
{"property": "energy of slip along a plane", "host": "CoSi2", "host_structure": "fluorite-type", "slip": "slip by 1/2[1 1 0] on (0 0 1)", "series": ["The slip by 1/2[1 1 0] on (0 0 1) in fluorite-type crystals", "Slip in fluorite-type CoSi2"], "definition": "It's the generalised stacking-fault energy: the excess over the perfect crystal, for each unit of area, as the crystal above a plane slips on that below. Its highest value is the unstable fault energy, and isn't a dislocation's Peierls barrier. On the straight path the atoms and the cell relax only along the normal. Its second half mirrors its first. On the free path they also relax sideways, at right angles to the vector. No atom relaxes along the vector, and the plane keeps its smallest cell, so a lower route may exist. Where the plane has unlike gaps between its layers of atoms, the curve is for one of them, which the structure shows.", "method": "r²SCAN, with plane waves and PAW, in a leaning periodic cell of 24 atoms with no vacuum, and one slip plane in its 21 Å. The learned potential PET-MAD mapped 143 shifts, up to 1.3 Å to either side of the straight path. Its lowest route gave the free path's starts. The plane waves faded out smoothly about a cutoff of 510 eV, with Gaussian smearing of 0.2 eV, and energies are taken to zero width. It was relaxed on 9×9×2 (generalised) k-points, and its energy is on 15×15×2 (generalised). The DFT code's search for lower electronic states ran on each final structure, and included magnetic ones. PBEsol, RPBE and LDA repeated the highest points as single points on r²SCAN's structures, at 390, 390 and 390 eV. The structures were scaled by 0.999 for PBEsol, 1.014 for RPBE and 0.992 for LDA, which brings the pure host to that functional's own volume. There is no spin–orbit coupling, and no vibration or temperature. Neighbours are listed out to 2.81 Å, or to 1.22 times the nearest one's distance if that is more.", "known_errors": "The energy of slip hasn't been checked against measurements. Cells half as long again moved six curves' tops by 0.3% on average. A search on a wider grid, with about four times the points, found no lower unbroken path for any of 20 curves drawn at random.", "geometry_r2SCAN": {"vector_in_the_printed_cells_ang": [0.0, 3.759, 0.0], "its_length_ang": 3.759, "gap_between_the_atomic_planes_ang": 1.329}, "straight_path": {"highest_energy_mJ_per_m2": {"r2SCAN": 3174, "PBEsol": 3081, "RPBE": 2662, "LDA": 3192}, "agreement": "The methods agree on the sign. They span 530, or 18% of their mean size.", "its_share_of_the_vector": 0.5, "steepest_slope_r2SCAN_GPa": 26.15, "curve_r2SCAN": {"share_of_the_vector": [0.071, 0.143, 0.214, 0.286, 0.357, 0.429, 0.5], "energy_mJ_per_m2": [305, 964, 1647, 2262, 2760, 3080, 3174], "restoring_stress_GPa": [20.58, 26.05, 24.46, 21.08, 15.62, 7.17, 0.0], "expansion_along_the_normal_ang": [0.04, 0.17, 0.32, 0.49, 0.64, 0.78, 0.84], "shortest_distance_across_the_plane_ang": ["Co–Si 2.15", "Co–Si 2.11", "Co–Si 2.12", "Co–Si 2.15", "Co–Si 2.19", "Co–Si 2.24", "Co–Si 2.26"]}, "at_the_highest_point_r2SCAN": {"on_the_coarser_mesh_mJ_per_m2": 3156, "nearest_inequivalent_atoms": [{"element": "Si", "height_ang": -2.44, "neighbours_ang": "4 Co at 2.288, 1 Si at 2.633, 4 Si at 2.658", "bader_charge_e": 0.66}, {"element": "Si", "height_ang": -2.39, "neighbours_ang": "2 Co at 2.263, 2 Co at 2.313, 4 Si at 2.658, 1 Si at 2.680", "bader_charge_e": 0.64}, {"element": "Co", "height_ang": -1.13, "neighbours_ang": "1 Si at 2.257, 2 Si at 2.263, 2 Si at 2.289", "bader_charge_e": -0.75}, {"element": "Si", "height_ang": 0.98, "neighbours_ang": "2 Co at 2.350, 4 Si at 2.662, 1 Si at 2.768", "bader_charge_e": 0.2}, {"element": "Si", "height_ang": 1.13, "neighbours_ang": "1 Co at 2.257, 2 Co at 2.265, 1 Si at 2.625, 4 Si at 2.662", "bader_charge_e": 0.28}, {"element": "Co", "height_ang": 2.39, "neighbours_ang": "2 Si at 2.265, 4 Si at 2.319, 2 Si at 2.350", "bader_charge_e": -1.04}], "cell_ang": [[3.759, 0.0, 0.0], [0.0, 3.759, 0.0], [0.0, -1.879, 22.1]], "atoms_ang": ["Si 0.000 1.879 0.647", "Si 1.879 0.000 0.646", "Co 1.879 1.879 1.977", "Si 1.879 0.000 3.304", "Si 0.000 1.879 3.302", "Co 0.000 0.000 4.633", "Si 0.000 1.879 5.960", "Si 1.879 0.000 5.960", "Co 1.879 1.879 7.292", "Si 1.879 0.000 8.640", "Si 0.000 1.879 8.593", "Co 0.000 0.000 9.901", "Si 0.000 0.000 12.158", "Si 1.879 1.879 12.012", "Co 1.879 0.000 13.422", "Si 1.879 1.879 14.780", "Si 0.000 0.000 14.782", "Co 0.000 1.879 16.087", "Si 0.000 0.000 17.432", "Si 1.879 1.879 17.425", "Co 1.879 0.000 18.760", "Si 1.879 1.879 20.088", "Si 0.000 0.000 20.088", "Co 0.000 1.879 21.415"]}}, "free_path": "It leapt 1.4 Å sideways between two points, past a ridge that wasn't calculated, so it gives no barrier.", "perfect_crystal_r2SCAN": {"space_group": "Fm-3m (225)", "unstrained_cell_to_which_the_indices_refer": {"a_ang": 5.316, "b_ang": 5.316, "c_ang": 5.316, "alpha": 90.0, "beta": 90.0, "gamma": 90.0}, "bulk_modulus_at_fixed_shape_and_sites_GPa": 197, "atoms": [{"element": "Si", "neighbours_ang": "4 Co at 2.302, 6 Si at 2.658", "bader_charge_e": 0.58}, {"element": "Co", "neighbours_ang": "8 Si at 2.302", "bader_charge_e": -1.16}]}, "run_times": ["r²SCAN relaxation of the perfect crystal, in the DFT code (3 atoms): 17 s on 8 vCPUs (AMD EPYC).", "a search of paths of slip on the learned potential PET-MAD (15 atoms): 37 s on 16 vCPUs (AMD EPYC).", "r²SCAN single points of the perfect crystal, in the DFT code (24 atoms): 90 s on 8 vCPUs (AMD EPYC).", "r²SCAN relaxations and single points along a slip, in the DFT code, 3 runs (24 atoms): 491 to 2,952 s each on 16 vCPUs (AMD EPYC).", "PBEsol search for the perfect crystal's volume, in the DFT code (3 atoms): 5 s on 8 vCPUs (AMD EPYC).", "PBEsol single points on r²SCAN's structures, in the DFT code (24 atoms): 117 s on 16 vCPUs (AMD EPYC).", "RPBE search for the perfect crystal's volume, in the DFT code (3 atoms): 7 s on 8 vCPUs (AMD EPYC).", "RPBE single points on r²SCAN's structures, in the DFT code (24 atoms): 118 s on 16 vCPUs (AMD EPYC).", "LDA search for the perfect crystal's volume, in the DFT code (3 atoms): 8 s on 8 vCPUs (AMD EPYC).", "LDA single points on r²SCAN's structures, in the DFT code (24 atoms): 127 s on 16 vCPUs (AMD EPYC)."]}